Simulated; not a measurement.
{"series": "N in elemental metals, between the sites", "what_changes": "the host", "about": "These values are gathered from the members' own records, and the series may have further members that aren't given here. A pair of members is compared in the methods that have both. The methods disagree on it if two put it in opposite orders, each by more than any stated margin, and it's otherwise too close to tell if one is within that margin. Signs are counted likewise. A percentage is null where the mean size is within the margin. Agreement between methods doesn't show that they're right.", "quantities": [{"quantity": "the static solution energy from the guest's element, in eV", "methods_and_checks": [{"for": ["Al", "Ti", "V", "Cu", "Zr", "Nb", "Mo", "Ru", "Rh", "Pd", "Ag", "Hf", "Ta", "β-Ta", "W", "β-W", "Re", "Os", "Ir", "Pt", "Au"], "about": "The guest's element is taken as N₂ gas. Calculated in VASP, in an ideal crystal, at r²SCAN's structures, which began from learned potentials' searches. The other methods are single points. A check against measurements of B, C, N or O in metals missed our marks for the heats of solution."}, {"for": ["Fe", "Co", "fcc Co", "Ni"], "about": "The guest's element is taken as N₂ gas. Calculated in VASP, in an ideal crystal, at RPBE's structures, which began from learned potentials' searches. The other methods are single points. A check against measurements of B, C, N or O in metals missed our marks for the heats of solution."}], "members": [{"member": "Al", "note": "Its own record lists a doubt.", "r²SCAN": -0.82, "r²SCAN+rVV10": -0.92, "PBEsol": -0.87, "RPBE": -0.35}, {"member": "Ti", "r²SCAN": -4.23, "r²SCAN+rVV10": -4.37, "PBEsol": -4.14, "RPBE": -3.39}, {"member": "V", "note": "Its own record lists a doubt.", "r²SCAN": -3.27, "r²SCAN+rVV10": -3.41, "PBEsol": -3.24, "RPBE": -2.46}, {"member": "Fe", "RPBE": 0.32, "r²SCAN": -0.31, "PBEsol": -0.02}, {"member": "Co", "RPBE": 0.88, "r²SCAN": 0.73, "PBEsol": 0.11}, {"member": "fcc Co", "RPBE": 0.71, "r²SCAN": 1.12, "PBEsol": -0.29}, {"member": "Ni", "RPBE": 1.12, "r²SCAN": 1.14, "PBEsol": 0.43}, {"member": "Cu", "r²SCAN": 1.97, "r²SCAN+rVV10": 1.9, "PBEsol": 1.88, "RPBE": 2.36}, {"member": "Zr", "r²SCAN": -4.15, "r²SCAN+rVV10": -4.29, "PBEsol": -4.05, "RPBE": -3.34}, {"member": "Nb", "r²SCAN": -2.85, "r²SCAN+rVV10": -2.98, "PBEsol": -2.76, "RPBE": -2.1}, {"member": "Mo", "r²SCAN": 0.58, "r²SCAN+rVV10": 0.47, "PBEsol": 0.29, "RPBE": 0.95}, {"member": "Ru", "r²SCAN": 1.83, "r²SCAN+rVV10": 1.73, "PBEsol": 1.58, "RPBE": 2.11}, {"member": "Rh", "r²SCAN": 1.74, "r²SCAN+rVV10": 1.66, "PBEsol": 1.54, "RPBE": 1.94}, {"member": "Pd", "note": "Its own record lists a doubt.", "r²SCAN": 1.28, "r²SCAN+rVV10": 1.19, "PBEsol": 1.11, "RPBE": 1.66}, {"member": "Ag", "r²SCAN": 3.18, "r²SCAN+rVV10": 3.06, "PBEsol": 2.93, "RPBE": 3.52}, {"member": "Hf", "r²SCAN": -4.31, "r²SCAN+rVV10": -4.46, "PBEsol": -4.13, "RPBE": -3.42}, {"member": "Ta", "r²SCAN": -2.94, "r²SCAN+rVV10": -3.08, "PBEsol": -2.76, "RPBE": -2.18}, {"member": "β-Ta", "r²SCAN": -2.06, "r²SCAN+rVV10": -2.19, "PBEsol": -2.1, "RPBE": -1.46}, {"member": "W", "r²SCAN": 1.5, "r²SCAN+rVV10": 1.39, "PBEsol": 1.15, "RPBE": 1.79}, {"member": "β-W", "r²SCAN": 0.67, "r²SCAN+rVV10": 0.54, "PBEsol": 0.27, "RPBE": 0.98}, {"member": "Re", "r²SCAN": 0.2, "r²SCAN+rVV10": 0.06, "PBEsol": -0.01, "RPBE": 0.69}, {"member": "Os", "r²SCAN": 3.27, "r²SCAN+rVV10": 3.2, "PBEsol": 3.06, "RPBE": 3.48}, {"member": "Ir", "r²SCAN": 2.95, "r²SCAN+rVV10": 2.9, "PBEsol": 2.85, "RPBE": 3.15}, {"member": "Pt", "note": "Its own record lists a doubt.", "r²SCAN": 1.97, "r²SCAN+rVV10": 1.93, "PBEsol": 2.0, "RPBE": 2.29}, {"member": "Au", "r²SCAN": 3.86, "r²SCAN+rVV10": 3.78, "PBEsol": 3.64, "RPBE": 4.06}], "agreement": {"margin": 0.03, "all methods": {"on_each_member's_sign": {"agree": 22, "disagree": 2, "too_close_to_tell": 1}, "on_each_pair's_order": {"agree": 286, "disagree": 9, "too_close_to_tell": 5}}, "PBEsol against r²SCAN": {"on_each_member's_sign": {"agree": 22, "disagree": 1, "too_close_to_tell": 2}, "on_each_pair's_order": {"agree": 287, "disagree": 7, "too_close_to_tell": 6}, "mean_difference": -0.183, "mean_absolute_difference_as_percent_of_the_mean_size": 12.4, "mean_absolute_difference_in_changes_between_members_as_percent_of_their_mean_size": 12.4}, "RPBE against r²SCAN": {"on_each_member's_sign": {"agree": 24, "disagree": 1}, "on_each_pair's_order": {"agree": 289, "disagree": 6, "too_close_to_tell": 5}, "mean_difference": 0.41, "mean_absolute_difference_as_percent_of_the_mean_size": 21.0, "mean_absolute_difference_in_changes_between_members_as_percent_of_their_mean_size": 11.8}, "r²SCAN+rVV10 against r²SCAN": {"on_each_member's_sign": {"agree": 21, "disagree": 0}, "on_each_pair's_order": {"agree": 209, "disagree": 0, "too_close_to_tell": 1}, "mean_difference": -0.108, "mean_absolute_difference_as_percent_of_the_mean_size": 4.6, "mean_absolute_difference_in_changes_between_members_as_percent_of_their_mean_size": 1.2}}}, {"quantity": "the static migration barrier in the easiest direction, in eV", "methods_and_checks": [{"for": ["Al", "Ti", "V", "Cu", "Zr", "Nb", "Mo", "Ru", "Rh", "Pd", "Ag", "Hf", "Ta", "β-Ta", "W", "β-W", "Re", "Os", "Ir", "Pt", "Au"], "about": "Calculated in VASP, in an ideal crystal, at r²SCAN's structures, which began from learned potentials' searches. The other methods are single points. A check against measurements of B, C, N or O in metals missed our marks for the diffusivities."}, {"for": ["Fe", "Co", "fcc Co", "Ni"], "about": "Calculated in VASP, in an ideal crystal, at RPBE's structures, which began from learned potentials' searches. The other methods are single points. A check against measurements of B, C, N or O in metals missed our marks for the diffusivities."}], "members": [{"member": "Al", "note": "Its own record lists a doubt.", "r²SCAN": 1.07, "r²SCAN+rVV10": 1.06, "PBEsol": 0.93, "RPBE": 0.94}, {"member": "Ti", "r²SCAN": 2.48, "r²SCAN+rVV10": 2.51, "PBEsol": 2.35, "RPBE": 2.28}, {"member": "V", "note": "Its own record lists a doubt.", "r²SCAN": 1.49, "r²SCAN+rVV10": 1.51, "PBEsol": 1.53, "RPBE": 1.4}, {"member": "Fe", "RPBE": 0.77, "r²SCAN": 0.96, "PBEsol": 0.66}, {"member": "Co", "RPBE": 1.21, "r²SCAN": 1.36, "PBEsol": 1.36}, {"member": "fcc Co", "RPBE": 1.46, "r²SCAN": 1.57, "PBEsol": 1.69}, {"member": "Ni", "RPBE": 1.25, "r²SCAN": 1.32, "PBEsol": 1.43}, {"member": "Cu", "r²SCAN": 1.07, "r²SCAN+rVV10": 1.13, "PBEsol": 1.1, "RPBE": 0.87}, {"member": "Zr", "r²SCAN": 2.45, "r²SCAN+rVV10": 2.5, "PBEsol": 2.46, "RPBE": 2.23}, {"member": "Nb", "r²SCAN": 1.46, "r²SCAN+rVV10": 1.49, "PBEsol": 1.5, "RPBE": 1.33}, {"member": "Mo", "r²SCAN": 0.82, "r²SCAN+rVV10": 0.85, "PBEsol": 0.87, "RPBE": 0.75}, {"member": "Ru", "r²SCAN": 1.01, "r²SCAN+rVV10": 1.04, "PBEsol": 1.08, "RPBE": 0.9}, {"member": "Rh", "r²SCAN": 1.23, "r²SCAN+rVV10": 1.28, "PBEsol": 1.42, "RPBE": 1.16}, {"member": "Pd", "note": "Its own record lists a doubt.", "r²SCAN": 0.98, "r²SCAN+rVV10": 0.99, "PBEsol": 1.09, "RPBE": 0.89}, {"member": "Ag", "r²SCAN": 0.64, "r²SCAN+rVV10": 0.67, "PBEsol": 0.62, "RPBE": 0.53}, {"member": "Hf", "r²SCAN": 2.8, "r²SCAN+rVV10": 2.86, "PBEsol": 2.78, "RPBE": 2.49}, {"member": "Ta", "r²SCAN": 1.51, "r²SCAN+rVV10": 1.54, "PBEsol": 1.51, "RPBE": 1.36}, {"member": "β-Ta", "r²SCAN": 0.81, "r²SCAN+rVV10": 0.83, "PBEsol": 0.75, "RPBE": 0.75}, {"member": "W", "r²SCAN": 0.85, "r²SCAN+rVV10": 0.88, "PBEsol": 0.78, "RPBE": 0.72}, {"member": "β-W", "note": "Its own record lists a doubt.", "r²SCAN": 1.17, "r²SCAN+rVV10": 1.18, "PBEsol": 1.19, "RPBE": 1.12}, {"member": "Re", "r²SCAN": 1.96, "r²SCAN+rVV10": 2.01, "PBEsol": 2.03, "RPBE": 1.82}, {"member": "Os", "r²SCAN": 1.2, "r²SCAN+rVV10": 1.18, "PBEsol": 1.15, "RPBE": 1.1}, {"member": "Ir", "r²SCAN": 2.27, "r²SCAN+rVV10": 2.28, "PBEsol": 2.17, "RPBE": 2.07}, {"member": "Pt", "note": "Its own record lists a doubt.", "r²SCAN": 1.79, "r²SCAN+rVV10": 1.82, "PBEsol": 1.76, "RPBE": 1.6}, {"member": "Au", "r²SCAN": 0.69, "r²SCAN+rVV10": 0.68, "PBEsol": 0.72, "RPBE": 0.64}], "agreement": {"margin": 0.03, "all methods": {"on_each_member's_sign": {"agree": 25, "disagree": 0}, "on_each_pair's_order": {"agree": 275, "disagree": 10, "too_close_to_tell": 15}}, "PBEsol against r²SCAN": {"on_each_member's_sign": {"agree": 25, "disagree": 0}, "on_each_pair's_order": {"agree": 276, "disagree": 8, "too_close_to_tell": 16}, "mean_difference": -0.0012, "mean_absolute_difference_as_percent_of_the_mean_size": 5.2, "mean_absolute_difference_in_changes_between_members_as_percent_of_their_mean_size": 16.6}, "RPBE against r²SCAN": {"on_each_member's_sign": {"agree": 25, "disagree": 0}, "on_each_pair's_order": {"agree": 283, "disagree": 1, "too_close_to_tell": 16}, "mean_difference": -0.133, "mean_absolute_difference_as_percent_of_the_mean_size": 9.5, "mean_absolute_difference_in_changes_between_members_as_percent_of_their_mean_size": 10.8}, "r²SCAN+rVV10 against r²SCAN": {"on_each_member's_sign": {"agree": 21, "disagree": 0}, "on_each_pair's_order": {"agree": 199, "disagree": 0, "too_close_to_tell": 11}, "mean_difference": 0.0257, "mean_absolute_difference_as_percent_of_the_mean_size": 2.1, "mean_absolute_difference_in_changes_between_members_as_percent_of_their_mean_size": 3.4}}}, {"quantity": "log₁₀ of a lone interstitial's diffusivity in m²/s, in the fastest direction at 400 °C, by transition-state theory with the guest's own vibrations", "methods_and_checks": [{"for": ["Al", "Ti", "V", "Cu", "Zr", "Nb", "Mo", "Ru", "Rh", "Pd", "Ag", "Hf", "Ta", "β-Ta", "W", "β-W", "Re", "Os", "Ir", "Pt", "Au"], "about": "Calculated in VASP, in an ideal crystal, at r²SCAN's structures, which began from learned potentials' searches. The other methods are single points. A check against measurements of B, C, N or O in metals missed our marks for the diffusivities."}, {"for": ["Fe", "Co", "fcc Co", "Ni"], "about": "Calculated in VASP, in an ideal crystal, at RPBE's structures, which began from learned potentials' searches. The other methods are single points. A check against measurements of B, C, N or O in metals missed our marks for the diffusivities."}], "members": [{"member": "Al", "note": "Its own record lists a doubt.", "r²SCAN": -13.8, "r²SCAN+rVV10": -13.7, "PBEsol": -12.7, "RPBE": -12.8}, {"member": "Ti", "r²SCAN": -24.2, "r²SCAN+rVV10": -24.4, "PBEsol": -23.2, "RPBE": -22.7}, {"member": "V", "note": "Its own record lists a doubt.", "r²SCAN": -17.7, "r²SCAN+rVV10": -17.9, "PBEsol": -18.0, "RPBE": -17.0}, {"member": "Fe", "RPBE": -12.8, "r²SCAN": -14.2, "PBEsol": -11.9}, {"member": "Co", "RPBE": -15.2, "r²SCAN": -16.4, "PBEsol": -16.3}, {"member": "fcc Co", "RPBE": -17.1, "r²SCAN": -18.0, "PBEsol": -18.9}, {"member": "Ni", "RPBE": -15.6, "r²SCAN": -16.1, "PBEsol": -16.9}, {"member": "Cu", "r²SCAN": -13.8, "r²SCAN+rVV10": -14.1, "PBEsol": -14.0, "RPBE": -12.5}, {"member": "Zr", "r²SCAN": -24.4, "r²SCAN+rVV10": -24.7, "PBEsol": -24.4, "RPBE": -22.6}, {"member": "Nb", "r²SCAN": -17.5, "r²SCAN+rVV10": -17.7, "PBEsol": -17.8, "RPBE": -16.5}, {"member": "Mo", "r²SCAN": -13.0, "r²SCAN+rVV10": -13.2, "PBEsol": -13.4, "RPBE": -12.5}, {"member": "Ru", "r²SCAN": -14.2, "r²SCAN+rVV10": -14.4, "PBEsol": -14.7, "RPBE": -13.3}, {"member": "Rh", "r²SCAN": -15.5, "r²SCAN+rVV10": -15.9, "PBEsol": -17.0, "RPBE": -15.1}, {"member": "Pd", "note": "Its own record lists a doubt.", "r²SCAN": -13.9, "r²SCAN+rVV10": -13.9, "PBEsol": -14.6, "RPBE": -13.1}, {"member": "Ag", "r²SCAN": -11.1, "r²SCAN+rVV10": -11.3, "PBEsol": -10.9, "RPBE": -10.2}, {"member": "Hf", "r²SCAN": -27.0, "r²SCAN+rVV10": -27.5, "PBEsol": -26.8, "RPBE": -24.7}, {"member": "Ta", "r²SCAN": -17.8, "r²SCAN+rVV10": -18.1, "PBEsol": -17.8, "RPBE": -16.7}, {"member": "β-Ta", "r²SCAN": -12.0, "r²SCAN+rVV10": -12.1, "PBEsol": -11.7, "RPBE": -11.5}, {"member": "W", "r²SCAN": -13.2, "r²SCAN+rVV10": -13.4, "PBEsol": -12.7, "RPBE": -12.3}, {"member": "β-W", "note": "Its own record lists a doubt.", "r²SCAN": -14.8, "r²SCAN+rVV10": -14.9, "PBEsol": -15.0, "RPBE": -14.5}, {"member": "Re", "r²SCAN": -20.0, "r²SCAN+rVV10": -20.4, "PBEsol": -20.8, "RPBE": -19.1}, {"member": "Os", "r²SCAN": -15.3, "r²SCAN+rVV10": -15.2, "PBEsol": -14.9, "RPBE": -14.6}, {"member": "Ir", "r²SCAN": -23.1, "r²SCAN+rVV10": -23.1, "PBEsol": -22.3, "RPBE": -21.6}, {"member": "Pt", "note": "Its own record lists a doubt.", "r²SCAN": -19.5, "r²SCAN+rVV10": -19.7, "PBEsol": -19.3, "RPBE": -18.1}, {"member": "Au", "r²SCAN": -11.3, "r²SCAN+rVV10": -11.3, "PBEsol": -11.5, "RPBE": -10.9}], "agreement": {"margin": 0.3, "all methods": {"on_each_member's_sign": {"agree": 25, "disagree": 0}, "on_each_pair's_order": {"agree": 267, "disagree": 6, "too_close_to_tell": 27}}, "PBEsol against r²SCAN": {"on_each_member's_sign": {"agree": 25, "disagree": 0}, "on_each_pair's_order": {"agree": 270, "disagree": 6, "too_close_to_tell": 24}, "mean_difference": 0.012, "mean_absolute_difference_as_percent_of_the_mean_size": 3.3, "mean_absolute_difference_in_changes_between_members_as_percent_of_their_mean_size": 17.7}, "RPBE against r²SCAN": {"on_each_member's_sign": {"agree": 25, "disagree": 0}, "on_each_pair's_order": {"agree": 276, "disagree": 0, "too_close_to_tell": 24}, "mean_difference": 0.992, "mean_absolute_difference_as_percent_of_the_mean_size": 5.9, "mean_absolute_difference_in_changes_between_members_as_percent_of_their_mean_size": 11.3}, "r²SCAN+rVV10 against r²SCAN": {"on_each_member's_sign": {"agree": 21, "disagree": 0}, "on_each_pair's_order": {"agree": 196, "disagree": 0, "too_close_to_tell": 14}, "mean_difference": -0.181, "mean_absolute_difference_as_percent_of_the_mean_size": 1.2, "mean_absolute_difference_in_changes_between_members_as_percent_of_their_mean_size": 3.5}}}]}